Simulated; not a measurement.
{"material": "Fm-3m PbS(100) on I4/m Ga₂Te₅(121)", "family": "junctions of semiconductors and insulators", "design": {"substrate": "Ga2Te5", "film": "PbS", "fit": 1}, "method": "One abrupt interface between two stoichiometric slabs in vacuum, at 0 K, with the film strained to the substrate. Indices are on the axes of each space group's standard setting. Each crystal was relaxed beforehand in r²SCAN+rVV10 in VASP. The learned potential PET-MAD ranked its faces and endings, and with D3 chose the arrangement, and but for magnetic metals and some other magnets set the film's thinning and inner displacements and each slab's far face, which DFT holds as they are. r²SCAN+rVV10 in our DFT code (PAW, 480 eV, dipole correction) relaxed up to 6 Å on each side of the interface, and the same atoms of each slab alone, for up to three pairs of endings. The values are those of the pair with the highest work of separation less the cost of its two cuts, which is the potential's less what the bare slabs gain in DFT. Band edges are those of the unstrained bulk crystals in HSE06, plus any spin–orbit shift, lined up by the atoms' potentials in each slab's middle, and followed to the interface along any field there. The spin–orbit shifts of Ga₂Te₅ and PbS are HSE06's own, on that build. They're how far the whole zone's edges move, against the mean potential, when the coupling is turned on.", "check_against_measurements": {"summary": "The valence offsets were compared with published measurements on 103 pairs, whatever face was measured, and the conduction offsets on 40, many of them derived from measured gaps. They were 0.91 and 0.93 eV off (root mean square). Half of the valence offsets were within 0.38 eV, but 19 missed by over 1 eV, and the worst by 3.9 eV. Sorted afterwards, those with a face that is said to be made neutral by a partly filled plane, or with a warning of a field, did no better than predicting no change, and those with a gap of over 6 eV were about 1.2 eV off. The work and the dipole are unchecked. About a fifth of the library was added after this comparison: most of its magnets, ordered alloys and semimetals, every crystal of over 24 atoms, and those with Pr, Nd or a noble gas.", "properties": {"valence offset": {"bar": "missed, with a mean error in a change of 0.92 eV, against a bar of 0.35 and 1.76 for predicting no change", "least_change_taken_as_resolved": "0.95 eV"}, "conduction offset": {"bar": "missed, with a mean error in a change of 0.70 eV, against a bar of 0.35 and 1.42 for predicting no change", "least_change_taken_as_resolved": "0.95 eV"}}}, "known_limit": "Our DFT code often warns that a k-mesh, which is shifted off Γ, lacks the crystal's symmetry. For 107 bulk crystals with that warning, the HSE06 gaps were within 0.1 eV of VASP's. Its effect on the slabs is untested.", "warnings": ["Nothing tests how far the two crystals would react in time, or whether this interface could be grown. Other faces, endings or oxygen contents can give very different values."], "caution": "Some of these results are doubtful; see the notes after them.", "substrate": {"formula": "Ga2Te5", "space_group": "I4/m", "lattice_lengths_A": [8.016, 8.016, 6.861], "face": "(121)", "cells_in_the_ending": 1, "outer_planes_before_relaxing": "Ga, Te at 0.3 Å, Te₃ at 0.8 Å, Te at 1.3 Å", "on_the_relaxed_bare_face": "each element's outermost atom lies at a depth of 0.0 Å for Te and 0.7 Å for Ga", "hse06_gap_eV": 1.44, "r2scan_rvv10_gap_without_spin_orbit_coupling_eV": 1.18, "spin_orbit_coupling_included": true, "bare_ionisation_energy_eV": 5.72, "bare_electron_affinity_eV": 4.28}, "film": {"formula": "PbS", "space_group": "Fm-3m", "lattice_lengths_A": [5.944, 5.944, 5.944], "face": "(100)", "cells_in_the_ending": 1, "outer_planes_before_relaxing": "PbS, PbS at 3.0 Å", "on_the_relaxed_bare_face": "each element's outermost atom lies at a depth of 0.0 Å for Pb and 0.1 Å for S", "note": "The lattice lengths are the unstrained crystal's, and the bare levels the strained film's.", "hse06_gap_eV": 0.3, "r2scan_rvv10_gap_without_spin_orbit_coupling_eV": 0.59, "spin_orbit_coupling_included": true, "bare_ionisation_energy_eV": 4.35, "bare_electron_affinity_eV": 4.05}, "fit": "8 cells of PbS(100) on 2 of Ga₂Te₅(121), with [010] along [11-3], in 138.8 Å² and 226 atoms; the film is strained by −0.3% and −1.5% in the plane and +0.5% along its normal", "values": {"valence_offset_eV": 0.77, "conduction_offset_eV": -0.36, "work_of_separation_J_per_m2": 0.44, "shortest_distance_across_A": 2.33, "interface_dipole_eV": -0.6, "alignment": "straddling (type I), with the lower conduction edge in PbS and the higher valence edge in PbS"}, "standard_errors": {}, "definitions": {"valence_offset_eV": "The film's valence edge less the substrate's.", "conduction_offset_eV": "The film's conduction edge less the substrate's.", "work_of_separation_J_per_m2": "The energy to part the interface into two relaxed slabs, with the film still strained.", "shortest_distance_across_A": "The shortest distance between an atom of the substrate and one of the film.", "interface_dipole_eV": "How far joining raises the film's levels against the substrate's, from where a common vacuum level puts them."}, "search": ["the learned potential PET-MAD, with D3's dispersion, relaxed 32 placings, and has a work of separation of 0.45 J/m² for this one", "Ga₂Te₅ ends, before relaxing and in one cell of its face, in Ga, Te at 0.3 Å, Te₃ at 0.8 Å, Te at 1.3 Å", "PbS ends, before relaxing and in one cell of its face, in PbS, PbS at 3.0 Å"], "other_endings": [], "bonding": "shortest distance across 2.33 Å (S–Ga, the film's atom first); contacts within 1.17 times their covalent radii and 0.7 Å of both atoms' shortest: S–Ga 0.7 per nm² at 2.33 Å, Pb–Te 0.7 per nm² at 3.28 Å", "structure": {"cell_A": [[-5.329, 10.472, 0.0], [-7.922, -10.472, 0.0], [0.0, 0.0, 57.6]], "symbols": "Ga Te Te Te Te Te Ga Ga Te Te Te Te Te Ga Ga Te Te Te Te Te Ga Ga Te Te Te Te Te Ga Ga Te Te Te Te Te Ga Ga Te Te Te Te Te Ga Ga Te Te Te Te Te Ga Ga Te Te Te Te Te Ga Ga Te Te Te Te Te Ga Ga Te Te Te Te Te Ga Ga Te Te Te Te Te Ga Ga Te Te Te Te Te Ga Ga Te Te Te Te Te Ga Ga Te Te Te Te Te Ga Pb S Pb S Pb S Pb S Pb S Pb S Pb S Pb S Pb S Pb S Pb S Pb S Pb S Pb S Pb S Pb S Pb S Pb S Pb S Pb S Pb S Pb S Pb S Pb S Pb S Pb S Pb S Pb S Pb S Pb S Pb S Pb S Pb S Pb S Pb S Pb S Pb S Pb S Pb S Pb S Pb S Pb S Pb S Pb S Pb S Pb S Pb S Pb S Pb S Pb S Pb S Pb S Pb S Pb S Pb S Pb S Pb S Pb S Pb S Pb S Pb S Pb S Pb S Pb S", "substrate_atoms": 98, "positions_from_the_learned_potential_A": [[-8.05, -5.01, 7.57], [-10.44, -4.46, 6.87], [-3.81, 0.03, 7.29], [-0.94, 1.81, 7.62], [-5.25, 3.42, 7.43], [-5.69, 7.82, 7.96], [-9.64, -2.3, 8.11], [-4.53, 0.23, 9.77], [-0.58, 0.56, 10.09], [-8.65, -5.49, 10.52], [-4.85, 6.8, 10.68], [-10.28, -2.06, 10.73], [-3.79, 2.4, 11.11], [-7.68, -7.74, 11.43], [-9.46, -5.27, 13.02], [-4.15, 5.51, 13.32], [-12.2, -0.51, 13.69], [-3.07, 1.2, 13.81], [-8.5, -7.56, 13.94], [-8.62, -3.11, 14.31], [-11.23, -2.8, 14.61], [-13.01, -0.33, 16.2], [-9.0, -0.02, 16.5], [-2.5, 4.42, 16.86], [-7.92, -4.34, 16.99], [-4.13, 7.85, 17.12], [-5.55, 1.82, 17.48], [-1.54, 2.13, 17.79], [-3.31, 4.6, 19.37], [-5.92, 4.91, 19.68], [-7.35, -1.11, 20.04], [-4.85, 0.6, 20.17], [-2.35, 2.32, 20.3], [-10.4, -3.71, 20.66], [-5.09, 7.07, 20.96], [-8.23, -0.96, 22.53], [-10.8, -0.56, 22.92], [-4.35, 3.8, 23.15], [-9.71, -4.94, 23.29], [-7.26, -3.22, 23.44], [-0.74, 1.32, 23.8], [-3.42, 1.56, 24.13], [-5.06, 4.04, 25.69], [-8.88, -6.1, 26.07], [-9.4, -1.71, 26.54], [-7.09, -0.0, 26.57], [-4.21, 1.76, 26.61], [-4.03, 6.18, 26.79], [-8.12, -3.89, 27.29], [-6.76, 5.46, 7.57], [-3.81, -4.46, 6.87], [-10.44, 0.03, 7.29], [-7.57, 1.81, 7.62], [-6.55, -7.05, 7.43], [-6.99, -2.65, 7.96], [-3.02, -2.3, 8.11], [-11.16, 0.23, 9.77], [-7.21, 0.56, 10.09], [-7.35, 4.99, 10.52], [-6.14, -3.67, 10.68], [-3.65, -2.06, 10.73], [-10.42, 2.4, 11.11], [-6.39, 2.73, 11.43], [-8.16, 5.2, 13.02], [-5.44, -4.96, 13.32], [-5.57, -0.51, 13.69], [-9.7, 1.2, 13.81], [-7.2, 2.92, 13.94], [-7.33, 7.36, 14.31], [-4.61, -2.8, 14.61], [-6.39, -0.33, 16.2], [-2.37, -0.02, 16.5], [-9.12, 4.42, 16.86], [-6.63, 6.14, 16.99], [-5.42, -2.62, 17.12], [-6.85, -8.65, 17.48], [-8.16, 2.13, 17.79], [-4.61, -5.87, 19.37], [-7.22, -5.56, 19.68], [-6.05, 9.36, 20.04], [-11.47, 0.6, 20.17], [-8.98, 2.32, 20.3], [-3.77, -3.71, 20.66], [-6.39, -3.4, 20.96], [-1.58, -0.9, 22.52], [-4.17, -0.64, 22.88], [-5.61, -6.59, 23.19], [-8.48, 5.54, 23.25], [-5.94, 7.31, 23.45], [-7.34, 1.13, 23.98], [-9.97, 1.63, 24.17], [-6.24, -6.22, 25.77], [-7.64, 4.49, 26.12], [-2.51, -1.51, 26.51], [-0.18, 0.09, 26.28], [-10.69, 1.94, 26.66], [-5.54, -3.86, 26.72], [-6.48, 6.83, 26.31], [-5.86, 3.45, 50.73], [-3.2, 4.76, 50.68], [-3.2, 4.76, 47.89], [-5.84, 3.45, 47.94], [-5.85, 3.45, 44.79], [-3.2, 4.76, 44.79], [-3.2, 4.76, 41.8], [-5.85, 3.45, 41.8], [-5.85, 3.45, 38.81], [-3.2, 4.76, 38.81], [-3.2, 4.76, 35.82], [-5.85, 3.45, 35.82], [-5.85, 3.46, 32.71], [-3.19, 4.8, 32.75], [-3.35, 4.83, 29.71], [-5.87, 3.46, 29.91], [-4.51, -5.71, 50.73], [-7.18, 6.07, 50.68], [-7.18, 6.07, 47.89], [-4.49, -5.71, 47.94], [-4.5, -5.71, 44.79], [-7.18, 6.07, 44.79], [-7.18, 6.07, 41.8], [-4.5, -5.71, 41.8], [-4.5, -5.71, 38.81], [-7.18, 6.07, 38.81], [-7.18, 6.07, 35.82], [-4.5, -5.71, 35.82], [-4.48, -5.75, 32.73], [-7.18, 6.06, 32.65], [-7.2, 6.03, 29.81], [-4.43, -5.76, 30.0], [-3.19, -1.78, 50.73], [-0.54, -0.48, 50.68], [-0.53, -0.47, 47.89], [-3.18, -1.79, 47.94], [-3.19, -1.78, 44.79], [-0.54, -0.47, 44.79], [-0.54, -0.47, 41.8], [-3.19, -1.78, 41.8], [-3.19, -1.78, 38.81], [-0.54, -0.47, 38.81], [-0.54, -0.47, 35.82], [-3.19, -1.78, 35.82], [-3.2, -1.79, 32.8], [-0.56, -0.45, 32.71], [-0.63, -0.45, 29.86], [-3.22, -1.79, 30.08], [-7.17, -0.47, 50.73], [-4.52, 0.83, 50.68], [-4.51, 0.83, 47.89], [-7.16, -0.48, 47.94], [-7.16, -0.47, 44.79], [-4.52, 0.84, 44.79], [-4.52, 0.84, 41.8], [-7.16, -0.47, 41.8], [-7.16, -0.47, 38.81], [-4.52, 0.84, 38.81], [-4.52, 0.84, 35.82], [-7.16, -0.47, 35.82], [-7.16, -0.49, 32.71], [-4.51, 0.83, 32.76], [-4.51, 0.81, 29.89], [-7.1, -0.51, 29.87], [-11.15, 0.84, 50.73], [-8.49, 2.14, 50.68], [-8.49, 2.14, 47.89], [-11.13, 0.83, 47.94], [-11.14, 0.84, 44.79], [-8.5, 2.14, 44.79], [-8.5, 2.14, 41.8], [-11.14, 0.84, 41.8], [-11.14, 0.84, 38.81], [-8.5, 2.14, 38.81], [-8.5, 2.14, 35.82], [-11.14, 0.84, 35.82], [-11.14, 0.84, 32.75], [-8.47, 2.11, 32.64], [-8.51, 2.13, 29.69], [-11.2, 0.84, 30.01], [-8.48, -4.4, 50.73], [-5.83, -3.09, 50.68], [-5.83, -3.09, 47.89], [-8.47, -4.4, 47.94], [-8.48, -4.4, 44.79], [-5.83, -3.09, 44.79], [-5.83, -3.09, 41.8], [-8.48, -4.4, 41.8], [-8.48, -4.4, 38.81], [-5.83, -3.09, 38.81], [-5.83, -3.09, 35.82], [-8.48, -4.4, 35.82], [-8.5, -4.37, 32.84], [-5.84, -3.14, 32.86], [-5.7, -3.17, 29.89], [-8.49, -4.31, 29.58], [-4.54, 7.38, 50.73], [-9.81, -1.79, 50.68], [-9.81, -1.78, 47.89], [-4.53, 7.38, 47.94], [-4.54, 7.38, 44.79], [-9.81, -1.78, 44.79], [-9.81, -1.78, 41.8], [-4.54, 7.38, 41.8], [-4.54, 7.38, 38.81], [-9.81, -1.78, 38.81], [-9.81, -1.78, 35.82], [-4.54, 7.38, 35.82], [-4.53, 7.4, 32.76], [-9.8, -1.78, 32.84], [-9.86, -1.7, 29.8], [-4.52, 7.44, 30.05], [-1.88, 2.15, 50.73], [-7.14, -7.02, 50.68], [-7.14, -7.02, 47.89], [-1.86, 2.14, 47.94], [-1.87, 2.14, 44.79], [-7.15, -7.02, 44.79], [-7.15, -7.02, 41.8], [-1.87, 2.14, 41.8], [-1.87, 2.14, 38.81], [-7.15, -7.02, 38.81], [-7.15, -7.02, 35.82], [-1.87, 2.14, 35.82], [-1.88, 2.18, 32.71], [-7.16, -6.98, 32.63], [-7.18, -7.09, 29.79], [-1.84, 2.16, 29.96]], "relaxed_positions_A": [[-8.05, -5.01, 7.57], [-10.44, -4.46, 6.87], [-3.81, 0.03, 7.29], [-0.94, 1.81, 7.62], [-5.25, 3.42, 7.43], [-5.69, 7.82, 7.96], [-9.64, -2.3, 8.11], [-4.53, 0.23, 9.77], [-0.58, 0.56, 10.09], [-8.65, -5.49, 10.52], [-4.85, 6.8, 10.68], [-10.28, -2.06, 10.73], [-3.79, 2.4, 11.11], [-7.68, -7.74, 11.43], [-9.46, -5.27, 13.02], [-4.15, 5.51, 13.32], [-12.2, -0.51, 13.69], [-3.07, 1.2, 13.81], [-8.5, -7.56, 13.94], [-8.62, -3.11, 14.31], [-11.23, -2.8, 14.61], [-13.01, -0.33, 16.2], [-9.0, -0.02, 16.5], [-2.5, 4.42, 16.86], [-7.92, -4.34, 16.99], [-4.13, 7.85, 17.12], [-5.55, 1.82, 17.48], [-1.54, 2.13, 17.79], [-3.31, 4.6, 19.37], [-5.92, 4.91, 19.68], [-7.35, -1.11, 20.04], [-4.85, 0.6, 20.17], [-2.35, 2.32, 20.3], [-10.4, -3.71, 20.66], [-5.09, 7.07, 20.96], [-8.21, -0.96, 22.55], [-10.79, -0.56, 22.88], [-4.33, 3.81, 23.16], [-9.7, -4.96, 23.34], [-7.26, -3.23, 23.44], [-0.74, 1.28, 23.83], [-3.42, 1.56, 24.17], [-5.06, 4.03, 25.71], [-8.91, -6.12, 26.05], [-9.41, -1.73, 26.55], [-7.13, -0.04, 26.72], [-4.19, 1.76, 26.64], [-4.08, 6.19, 26.81], [-8.13, -3.91, 27.33], [-6.76, 5.46, 7.57], [-3.81, -4.46, 6.87], [-10.44, 0.03, 7.29], [-7.57, 1.81, 7.62], [-6.55, -7.05, 7.43], [-6.99, -2.65, 7.96], [-3.02, -2.3, 8.11], [-11.16, 0.23, 9.77], [-7.21, 0.56, 10.09], [-7.35, 4.99, 10.52], [-6.14, -3.67, 10.68], [-3.65, -2.06, 10.73], [-10.42, 2.4, 11.11], [-6.39, 2.73, 11.43], [-8.16, 5.2, 13.02], [-5.44, -4.96, 13.32], [-5.57, -0.51, 13.69], [-9.7, 1.2, 13.81], [-7.2, 2.92, 13.94], [-7.33, 7.36, 14.31], [-4.61, -2.8, 14.61], [-6.39, -0.33, 16.2], [-2.37, -0.02, 16.5], [-9.12, 4.42, 16.86], [-6.63, 6.14, 16.99], [-5.42, -2.62, 17.12], [-6.85, -8.65, 17.48], [-8.16, 2.13, 17.79], [-4.61, -5.87, 19.37], [-7.22, -5.56, 19.68], [-6.05, 9.36, 20.04], [-11.47, 0.6, 20.17], [-8.98, 2.32, 20.3], [-3.77, -3.71, 20.66], [-6.39, -3.4, 20.96], [-1.58, -0.92, 22.53], [-4.17, -0.62, 22.87], [-5.57, -6.6, 23.19], [-8.48, 5.51, 23.28], [-5.93, 7.31, 23.45], [-7.33, 1.08, 24.05], [-9.95, 1.6, 24.19], [-6.27, -6.25, 25.77], [-7.66, 4.45, 26.09], [-2.54, -1.54, 26.49], [-0.22, 0.08, 26.32], [-10.73, 1.9, 26.66], [-5.56, -3.92, 26.73], [-6.53, 6.79, 26.34], [-5.85, 3.47, 50.72], [-3.19, 4.78, 50.66], [-3.19, 4.78, 47.88], [-5.83, 3.47, 47.93], [-5.84, 3.47, 44.77], [-3.2, 4.78, 44.77], [-3.2, 4.78, 41.78], [-5.84, 3.47, 41.78], [-5.84, 3.47, 38.79], [-3.2, 4.78, 38.79], [-3.2, 4.78, 35.81], [-5.84, 3.47, 35.81], [-5.85, 3.46, 32.73], [-3.2, 4.81, 32.71], [-3.33, 4.78, 29.77], [-5.86, 3.47, 29.9], [-4.5, -5.69, 50.72], [-7.17, 6.08, 50.66], [-7.17, 6.09, 47.88], [-4.48, -5.7, 47.93], [-4.49, -5.69, 44.77], [-7.17, 6.09, 44.77], [-7.17, 6.09, 41.78], [-4.49, -5.69, 41.78], [-4.49, -5.69, 38.79], [-7.17, 6.09, 38.79], [-7.17, 6.09, 35.81], [-4.49, -5.69, 35.81], [-4.47, -5.74, 32.74], [-7.16, 6.08, 32.64], [-7.19, 6.04, 29.83], [-4.43, -5.74, 29.99], [-3.18, -1.76, 50.72], [-0.53, -0.46, 50.66], [-0.53, -0.46, 47.88], [-3.17, -1.77, 47.93], [-3.18, -1.77, 44.77], [-0.53, -0.46, 44.77], [-0.53, -0.46, 41.78], [-3.18, -1.77, 41.78], [-3.18, -1.77, 38.79], [-0.53, -0.46, 38.79], [-0.53, -0.46, 35.81], [-3.18, -1.77, 35.81], [-3.17, -1.78, 32.81], [-0.56, -0.44, 32.7], [-0.59, -0.45, 29.87], [-3.19, -1.77, 30.05], [-7.16, -0.46, 50.72], [-4.51, 0.85, 50.66], [-4.51, 0.85, 47.88], [-7.15, -0.46, 47.93], [-7.16, -0.46, 44.77], [-4.51, 0.85, 44.77], [-4.51, 0.85, 41.78], [-7.16, -0.46, 41.78], [-7.16, -0.46, 38.79], [-4.51, 0.85, 38.79], [-4.51, 0.85, 35.81], [-7.16, -0.46, 35.81], [-7.16, -0.48, 32.73], [-4.51, 0.85, 32.76], [-4.48, 0.82, 29.93], [-7.1, -0.48, 29.8], [-11.14, 0.85, 50.72], [-8.49, 2.16, 50.66], [-8.48, 2.16, 47.88], [-11.13, 0.85, 47.93], [-11.14, 0.85, 44.77], [-8.49, 2.16, 44.77], [-8.49, 2.16, 41.78], [-11.14, 0.85, 41.78], [-11.14, 0.85, 38.79], [-8.49, 2.16, 38.79], [-8.49, 2.16, 35.81], [-11.14, 0.85, 35.81], [-11.14, 0.86, 32.77], [-8.47, 2.11, 32.64], [-8.5, 2.14, 29.73], [-11.18, 0.86, 30.0], [-8.48, -4.38, 50.72], [-5.82, -3.08, 50.66], [-5.82, -3.08, 47.88], [-8.46, -4.39, 47.93], [-8.47, -4.38, 44.77], [-5.82, -3.08, 44.77], [-5.82, -3.08, 41.78], [-8.47, -4.38, 41.78], [-8.47, -4.38, 38.79], [-5.82, -3.08, 38.79], [-5.82, -3.08, 35.81], [-8.47, -4.38, 35.81], [-8.48, -4.36, 32.86], [-5.84, -3.13, 32.82], [-5.69, -3.14, 29.91], [-8.48, -4.31, 29.59], [-4.53, 7.4, 50.72], [-9.8, -1.77, 50.66], [-9.8, -1.77, 47.88], [-4.52, 7.39, 47.93], [-4.53, 7.4, 44.77], [-9.8, -1.77, 44.77], [-9.8, -1.77, 41.78], [-4.53, 7.4, 41.78], [-4.53, 7.4, 38.79], [-9.8, -1.77, 38.79], [-9.8, -1.77, 35.81], [-4.53, 7.4, 35.81], [-4.53, 7.4, 32.77], [-9.77, -1.76, 32.81], [-9.89, -1.7, 29.85], [-4.52, 7.45, 30.04], [-1.87, 2.16, 50.72], [-7.14, -7.0, 50.66], [-7.13, -7.0, 47.88], [-1.85, 2.16, 47.93], [-1.86, 2.16, 44.77], [-7.14, -7.0, 44.77], [-7.14, -7.0, 41.78], [-1.86, 2.16, 41.78], [-1.86, 2.16, 38.79], [-7.14, -7.0, 38.79], [-7.14, -7.0, 35.81], [-1.86, 2.16, 35.81], [-1.87, 2.19, 32.73], [-7.15, -6.97, 32.61], [-7.16, -7.08, 29.8], [-1.83, 2.18, 29.95]], "largest_force_eV_per_A": 0.07}, "notes_on_the_results": {"warnings": ["Spin–orbit coupling may close or invert PbS's gap, so its edges may be out by a few tenths of an eV.", "The comparison with measurements had no search of the whole zone, and took every spin–orbit shift from r²SCAN, so it doesn't test how the edges of Ga₂Te₅ and PbS are found here."]}, "run_times": ["structure search with the learned potential PET-MAD and D3 (226 atoms): 381 s on 16 vCPUs (AMD EPYC).", "r²SCAN+rVV10 potentials and edges of a bulk crystal in our DFT code, 2 runs (2 to 7 atoms): 5 to 7 s each on 16 vCPUs (AMD EPYC, Intel Xeon).", "HSE06 band edges of a bulk crystal in our DFT code, 2 runs (2 to 7 atoms): 8 s each on 16 vCPUs (AMD EPYC).", "r²SCAN+rVV10 relaxation of a slab in our DFT code, 3 runs (98 to 226 atoms): 62 to 1,675 s each on 16 vCPUs (Intel Xeon).", "r²SCAN+rVV10 single point of a slab in our DFT code, 3 runs (98 to 226 atoms): 63 to 377 s each on 16 vCPUs (Intel Xeon).", "HSE06 band edges of Ga₂Te₅, at listed points and over the zone, in our DFT code (7 atoms): 18 s on 16 vCPUs (Intel Xeon).", "HSE06 band edges of Ga₂Te₅ over the zone, without and with spin–orbit coupling, each started from r²SCAN, in our DFT code (7 atoms): 91 s on 16 vCPUs (Intel Xeon).", "HSE06 band edges of PbS, at listed points and over the zone, in our DFT code (2 atoms): 9 s on 16 vCPUs (AMD EPYC).", "HSE06 band edges of PbS over the zone, without and with spin–orbit coupling, each started from r²SCAN, in our DFT code (2 atoms): 54 s on 16 vCPUs (Intel Xeon)."]}